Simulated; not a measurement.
{"formula": "Ra2Sc2O5", "space_group": "Pbam", "property": "band gap", "method": {"name": "HSE06, without phonons or spin–orbit coupling, but for the values that name the coupling", "program": "dft", "known_error": "In our tests on crystals other than halides to which it gave 4 to 6 eV, HSE06 missed 14 measured band gaps by 0.4 eV on average, nearly always too narrow, and 28 edges of absorption by as much, either way."}, "notes": ["HSE06's band edges were sought on its k-mesh, at points where the ground state's bands lie at or near their edges, and where its own levels pointed to a narrower gap. So a place that symmetry doesn't fix is usually taken from those bands, and is only rough.", "The change that spin–orbit coupling makes to the gap is from HSE06 made self-consistent with it.", "Coordinates of k are in the reciprocal axes of the conventional cell.", "The remaining notes are on the crystal's structure and ground state.", "Nearly all the compounds of Ra from which the hull is built are copies of like elements' compounds, so a missing competing phase is likelier than usual."], "values": {"band_gap_eV": 4.01, "gap_type": "indirect", "valence_top_at": "zone-boundary point k = (0.5, 0.5, 0.5)", "conduction_bottom_at": "zone-boundary point k = (0, 0, 0.5)", "least_direct_gap_eV": 4.21, "least_direct_gap_at": "near k = (0.1, 0, 0.5)", "band_gap_with_spin_orbit_eV": 4.0, "least_direct_gap_with_spin_orbit_eV": 4.2}, "structure": {"cell": {"a": 6.071, "b": 12.024, "c": 4.055}, "sites": [["Ra", "4g", 0.2414, 0.1261, 0], ["Sc", "4h", 0.2244, 0.8654, 0.5], ["O", "2b", 0, 0, 0.5], ["O", "4g", 0.2066, 0.3959, 0], ["O", "4h", 0.0045, 0.745, 0.5]], "relaxed_in": "r²SCAN", "starting_structure": "a guess, made by putting other elements into another crystal's structure, with its cell estimated from like compounds, by learned potentials and a fit to DFT's volumes"}, "ground_state": {"method": "r²SCAN", "program": "dft", "energy_above_hull_meV_per_atom": 21, "band_gap_eV": 2.99, "band_gap_with_spin_orbit_eV": 2.98, "magnetic_order": "none"}, "run_times": {"this_property": ["HSE06 single point with band energies, 2 runs (18 atoms): 14 s (18 k-points, bands at 3 k-points) and 22 s (32 k-points, bands at 5 k-points) on 32 vCPUs (Intel Xeon).", "HSE06+SOC single point with band energies (18 atoms, 18 k-points, bands at 3 k-points): 23 min on 32 vCPUs (Intel Xeon).", "Together these used 13 vCPU-hours."]}}